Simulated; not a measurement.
{"series": "Diffusion of Cr along grain boundaries of Ru (hcp)", "what_changes": "the boundary", "about": "These values are gathered from the members' own records, and the series may have further members that aren't given here. A pair of members is compared in the methods that have both. The methods disagree on it if two put it in opposite orders, each by more than any stated margin, and it's otherwise too close to tell if one is within that margin. Signs are counted likewise. A percentage is null where the mean size is within the margin. Agreement between methods doesn't show that they're right.", "quantities": [{"quantity": "activation energy in the easiest direction, in eV", "methods_and_checks": ["r²SCAN forms and saddles in the DFT code, from a learned potential's search, with the other methods as single points on those structures, scaled to their own lattices. They're at 0 K, with one defect in a small periodic cell. Each activation energy counts from the lowest state in its own cell, so a boundary that binds the mover can have a higher one than the crystal and still carry more. H, B, C, N and O were made to travel only as interstitials. This sort missed its lab check, of activation energies in metals. Differences between guests in one metal were off by 0.41 eV, or 148% of their measured size. Differences between metals' self-diffusion were off by 0.50 eV, or 54% of their measured size. Most guests' measurements are of the triple product, which includes segregation, and were compared with the route's top over the guest in the perfect crystal. The median of three of our higher-energy boundaries stood for a polycrystal. Each was taken in its easiest direction, though a real polycrystal needs the harder ones too."], "members": [{"member": "(10-11)[1-210] symmetric tilt boundary", "r²SCAN": 3.95, "PBEsol": 4.35, "RPBE": 3.81}, {"member": "(11-22)[1-100] symmetric tilt boundary", "r²SCAN": 3.47, "PBEsol": 3.83, "RPBE": 3.33}, {"member": "(10-12)[1-210] symmetric tilt boundary", "r²SCAN": 3.66, "PBEsol": 3.9, "RPBE": 3.5}, {"member": "(11-21)[1-100] symmetric tilt boundary", "r²SCAN": 3.19, "PBEsol": 3.42, "RPBE": 2.98}, {"member": "Σ7 (21-30)[0001] symmetric tilt boundary", "note": "For Cr as an interstitial, or on a site beside an interstitial Ru atom, at the boundary: in this narrow cell it can travel through its periodic image, by a closed row of displaced atoms or by leaving a part of itself behind, which is no lone defect's route. Such forms, and the hops whose proposed paths do so, were set aside. ", "r²SCAN": 2.1, "PBEsol": 2.22, "RPBE": 1.96}], "agreement": {"margin": 0.05, "PBEsol against r²SCAN": {"on_each_member's_sign": {"agree": 5, "disagree": 0}, "on_each_pair's_order": {"agree": 10, "disagree": 0}, "mean_difference": 0.27, "mean_absolute_difference_as_percent_of_the_mean_size": 8.2, "mean_absolute_difference_in_changes_between_members_as_percent_of_their_mean_size": 16.5}, "RPBE against r²SCAN": {"on_each_member's_sign": {"agree": 5, "disagree": 0}, "on_each_pair's_order": {"agree": 10, "disagree": 0}, "mean_difference": -0.158, "mean_absolute_difference_as_percent_of_the_mean_size": 4.8, "mean_absolute_difference_in_changes_between_members_as_percent_of_their_mean_size": 3.8}}}, {"quantity": "segregation energy of the lowest state, in eV (negative where it's bound)", "methods_and_checks": ["r²SCAN forms and saddles in the DFT code, from a learned potential's search, with the other methods as single points on those structures, scaled to their own lattices. They're at 0 K, with one defect in a small periodic cell. Each activation energy counts from the lowest state in its own cell, so a boundary that binds the mover can have a higher one than the crystal and still carry more. H, B, C, N and O were made to travel only as interstitials. This sort missed its lab check, of activation energies in metals. Differences between guests in one metal were off by 0.41 eV, or 148% of their measured size. Differences between metals' self-diffusion were off by 0.50 eV, or 54% of their measured size. Most guests' measurements are of the triple product, which includes segregation, and were compared with the route's top over the guest in the perfect crystal. The median of three of our higher-energy boundaries stood for a polycrystal. Each was taken in its easiest direction, though a real polycrystal needs the harder ones too."], "members": [{"member": "(10-11)[1-210] symmetric tilt boundary", "r²SCAN": -0.22, "PBEsol": -0.31, "RPBE": -0.27}, {"member": "(11-22)[1-100] symmetric tilt boundary", "r²SCAN": -0.07, "PBEsol": -0.07, "RPBE": -0.06}, {"member": "(10-12)[1-210] symmetric tilt boundary", "r²SCAN": -0.41, "PBEsol": -0.52, "RPBE": -0.45}, {"member": "(11-21)[1-100] symmetric tilt boundary", "r²SCAN": -0.24, "PBEsol": -0.21, "RPBE": -0.19}, {"member": "Σ7 (21-30)[0001] symmetric tilt boundary", "note": "For Cr as an interstitial, or on a site beside an interstitial Ru atom, at the boundary: in this narrow cell it can travel through its periodic image, by a closed row of displaced atoms or by leaving a part of itself behind, which is no lone defect's route. Such forms, and the hops whose proposed paths do so, were set aside. ", "r²SCAN": -0.42, "PBEsol": -0.49, "RPBE": -0.43}], "agreement": {"margin": 0.05, "PBEsol against r²SCAN": {"on_each_member's_sign": {"agree": 5, "disagree": 0}, "on_each_pair's_order": {"agree": 8, "disagree": 0, "too_close_to_tell": 2}, "mean_difference": -0.048, "mean_absolute_difference_as_percent_of_the_mean_size": 22.1, "mean_absolute_difference_in_changes_between_members_as_percent_of_their_mean_size": 41.6}, "RPBE against r²SCAN": {"on_each_member's_sign": {"agree": 5, "disagree": 0}, "on_each_pair's_order": {"agree": 8, "disagree": 0, "too_close_to_tell": 2}, "mean_difference": -0.008, "mean_absolute_difference_as_percent_of_the_mean_size": 11.8, "mean_absolute_difference_in_changes_between_members_as_percent_of_their_mean_size": 28.1}}}, {"quantity": "activation energy in the easiest direction less the perfect crystal's, in eV", "methods_and_checks": ["r²SCAN forms and saddles in the DFT code, from a learned potential's search, with the other methods as single points on those structures, scaled to their own lattices. They're at 0 K, with one defect in a small periodic cell. Each activation energy counts from the lowest state in its own cell, so a boundary that binds the mover can have a higher one than the crystal and still carry more. H, B, C, N and O were made to travel only as interstitials. This sort missed its lab check, of activation energies in metals. Differences between guests in one metal were off by 0.41 eV, or 148% of their measured size. Differences between metals' self-diffusion were off by 0.50 eV, or 54% of their measured size. Most guests' measurements are of the triple product, which includes segregation, and were compared with the route's top over the guest in the perfect crystal. The median of three of our higher-energy boundaries stood for a polycrystal. Each was taken in its easiest direction, though a real polycrystal needs the harder ones too."], "members": [{"member": "(10-11)[1-210] symmetric tilt boundary", "r²SCAN": -1.03, "PBEsol": -0.86, "RPBE": -0.78}, {"member": "(11-22)[1-100] symmetric tilt boundary", "r²SCAN": -1.51, "PBEsol": -1.37, "RPBE": -1.26}, {"member": "(10-12)[1-210] symmetric tilt boundary", "r²SCAN": -1.31, "PBEsol": -1.3, "RPBE": -1.09}, {"member": "(11-21)[1-100] symmetric tilt boundary", "r²SCAN": -1.79, "PBEsol": -1.78, "RPBE": -1.61}, {"member": "Σ7 (21-30)[0001] symmetric tilt boundary", "note": "For Cr as an interstitial, or on a site beside an interstitial Ru atom, at the boundary: in this narrow cell it can travel through its periodic image, by a closed row of displaced atoms or by leaving a part of itself behind, which is no lone defect's route. Such forms, and the hops whose proposed paths do so, were set aside. ", "r²SCAN": -2.88, "PBEsol": -2.98, "RPBE": -2.63}], "agreement": {"margin": 0.05, "PBEsol against r²SCAN": {"on_each_member's_sign": {"agree": 5, "disagree": 0}, "on_each_pair's_order": {"agree": 10, "disagree": 0}, "mean_difference": 0.046, "mean_absolute_difference_as_percent_of_the_mean_size": 5.0, "mean_absolute_difference_in_changes_between_members_as_percent_of_their_mean_size": 16.0}, "RPBE against r²SCAN": {"on_each_member's_sign": {"agree": 5, "disagree": 0}, "on_each_pair's_order": {"agree": 10, "disagree": 0}, "mean_difference": 0.23, "mean_absolute_difference_as_percent_of_the_mean_size": 13.5, "mean_absolute_difference_in_changes_between_members_as_percent_of_their_mean_size": 4.1}}}, {"quantity": "activation energy of that mover's dilute flux in the easiest direction less the perfect crystal's, in eV (with the segregation energy counted)", "methods_and_checks": ["r²SCAN forms and saddles in the DFT code, from a learned potential's search, with the other methods as single points on those structures, scaled to their own lattices. They're at 0 K, with one defect in a small periodic cell. Each activation energy counts from the lowest state in its own cell, so a boundary that binds the mover can have a higher one than the crystal and still carry more. H, B, C, N and O were made to travel only as interstitials. This sort missed its lab check, of activation energies in metals. Differences between guests in one metal were off by 0.41 eV, or 148% of their measured size. Differences between metals' self-diffusion were off by 0.50 eV, or 54% of their measured size. Most guests' measurements are of the triple product, which includes segregation, and were compared with the route's top over the guest in the perfect crystal. The median of three of our higher-energy boundaries stood for a polycrystal. Each was taken in its easiest direction, though a real polycrystal needs the harder ones too."], "members": [{"member": "(10-11)[1-210] symmetric tilt boundary", "r²SCAN": -1.25, "PBEsol": -1.16, "RPBE": -1.05}, {"member": "(11-22)[1-100] symmetric tilt boundary", "r²SCAN": -1.57, "PBEsol": -1.44, "RPBE": -1.32}, {"member": "(10-12)[1-210] symmetric tilt boundary", "r²SCAN": -1.72, "PBEsol": -1.82, "RPBE": -1.54}, {"member": "(11-21)[1-100] symmetric tilt boundary", "r²SCAN": -2.03, "PBEsol": -1.98, "RPBE": -1.79}, {"member": "Σ7 (21-30)[0001] symmetric tilt boundary", "note": "For Cr as an interstitial, or on a site beside an interstitial Ru atom, at the boundary: in this narrow cell it can travel through its periodic image, by a closed row of displaced atoms or by leaving a part of itself behind, which is no lone defect's route. Such forms, and the hops whose proposed paths do so, were set aside. ", "r²SCAN": -3.3, "PBEsol": -3.47, "RPBE": -3.06}], "agreement": {"margin": 0.05, "PBEsol against r²SCAN": {"on_each_member's_sign": {"agree": 5, "disagree": 0}, "on_each_pair's_order": {"agree": 10, "disagree": 0}, "mean_difference": 0.0, "mean_absolute_difference_as_percent_of_the_mean_size": 5.5, "mean_absolute_difference_in_changes_between_members_as_percent_of_their_mean_size": 17.3}, "RPBE against r²SCAN": {"on_each_member's_sign": {"agree": 5, "disagree": 0}, "on_each_pair's_order": {"agree": 10, "disagree": 0}, "mean_difference": 0.222, "mean_absolute_difference_as_percent_of_the_mean_size": 11.2, "mean_absolute_difference_in_changes_between_members_as_percent_of_their_mean_size": 3.9}}}]}